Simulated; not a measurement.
{"property": "ideal shear strength", "host": "LiF", "host_structure": "rock-salt", "load": "shear on (1 1 0) along [1 -1 0]", "series": ["Ideal strengths of rock-salt LiF", "The ideal strength of rock-salt crystals in shear on (1 1 0) along [1 -1 0]"], "definition": "The crystal's (1 1 0) planes, whose normal is z, are sheared evenly towards [1 -1 0], which is x, with its atoms and the other five stresses relaxed. The ideal strength is the first peak of the true stress against the engineering strain, along a path that keeps the cell's periodicity and the symmetry that the load leaves. It is an upper bound for a crystal with no defects, and real ones usually fail far below it.", "method": "r²SCAN, PBEsol and RPBE each relaxed the crystal and followed its own path, in VASP 6.6.1 (a patched build), in a cell of 2 atoms with 1,000 k-points and Gaussian smearing of 0.07 eV. All values are from plane waves to 600 eV and the PAW datasets Li_sv_GW and F_GW_new. Stresses were corrected for the basis's Pulay stress. An optimiser of ours relaxed whatever the load's symmetry leaves free, until what was left should change the stress by about 1% or 0.02 GPa, though a point, even the peak, can be some 6% high where the crystal is about to give way. The highest point was then nudged, within that symmetry, and relaxed again more tightly. A fall of under 2% or 0.03 GPa isn't counted as a peak. The peak is the highest calculated point, so its strain can be off by half a step, and its stress can be about 2% low. HSE06 is a single point at r²SCAN's peak, on 343 k-points. Its stress is the slope of its energy along that path, with r²SCAN's change to the finer mesh added, so it only estimates its own peak. The runs had no spin. r²SCAN's path was tested near its highest stress, and further back if it was unstable there. The test took the phonons by finite displacements (Phonopy), at the 16 wavevectors of a supercell of 32 atoms with 27 k-points, and long waves in every direction from the elastic constants under that stress. It misses instabilities at other wavevectors, and any that has healed by that strain. Wavevectors are in the conventional cell's reciprocal vectors. A long wave's stiffness isn't given where a phonon at Γ is imaginary. Gaps are those on the k-mesh. There is no spin–orbit coupling, zero-point motion or temperature.", "known_errors": "On the cases calculated so far, the main method missed its check against published measurements, most of them taken from abstracts or at second hand: a crystal's lowest limit in shear differed from the stress at an indenter's first pop-in by 38% (1.9 GPa) at the median of 22 crystals, and was the higher in 12, and the order was right in 83% of the pairs whose measurements differ by over 30%. In a sample of cases, a finer k-mesh with less smearing moved most peaks by under 1%, but several metals' by up to 7%. Where a curve pauses, the mesh can also decide whether that pause counts as the first peak, and so change the value severalfold. Single points in a second code, our DFT code, on the same structures gave most peak stresses within 2%, and all over 1 GPa within 6%. Where PBEsol's peak was estimated in the same way as HSE06's, as a test, it missed that functional's own by 1% at the median, but by over 10% in a few cases.", "peak_stress_GPa": {"r2SCAN": 7.17, "PBEsol": 5.97, "RPBE": 3.02, "HSE06": 5.48}, "agreement": "The methods span 4.15 GPa, or 77% of their mean size.", "strain_at_the_peak_percent": {"r2SCAN": 28.0, "PBEsol": 24.5, "RPBE": 21.0}, "how_the_path_ends": {"r2SCAN, PBEsol and RPBE": "The stress passes through a smooth peak."}, "earlier_instability": "In r²SCAN the path becomes unstable at about 11.7% strain and 4.97 GPa, which is 69% of its highest stress, by a soft phonon at Γ. Beyond that the crystal would leave this path. It may fail there, or turn into a less symmetric form that carries more, which wasn't followed.", "peak_stress_over_modulus_under_this_load_r2SCAN": 0.152, "unstrained_crystal": {"space_group": "Fm-3m (225)", "conventional_cell_to_which_the_indices_refer": {"r2SCAN": {"a_ang": 3.989}, "PBEsol": {"a_ang": 4.008}, "RPBE": {"a_ang": 4.152}}, "modulus_under_this_load_from_the_elastic_constants_r2SCAN_GPa": 47, "the_same_from_a_parabola_through_the_path's_first_three_points_r2SCAN_GPa": 47, "structure_r2SCAN": {"cell_ang": [[-1.41, -1.995, 1.41], [1.41, -1.995, 1.41], [0.0, 0.0, 2.821]], "atoms_ang": ["Li 0.000 0.000 0.000", "F 0.000 -1.995 2.821"]}}, "path_r2SCAN": {"columns": ["strain_percent", "stress_GPa", "energy_meV_per_atom", "volume_change_percent", "strain_along_z_percent", "the_Li–F_bond_that_stretches_most_ang", "gap_eV"], "rows": ["0.0 | 0.0 | 0.0 | 0.0 | 0.0 | 1.995 | 10.31", "1.4 | 0.66 | 0.2 | 0.0 | 0.0 | 2.009 | 10.3", "3.5 | 1.65 | 1.4 | 0.1 | 0.1 | 2.032 | 10.26", "7.0 | 3.27 | 5.7 | 0.7 | 0.5 | 2.074 | 10.16", "10.5 | 4.6 | 12.4 | 1.6 | 1.1 | 2.121 | 10.03", "14.0 | 5.65 | 21.1 | 2.8 | 2.0 | 2.173 | 9.88", "17.5 | 6.51 | 31.5 | 4.2 | 2.9 | 2.227 | 9.72", "21.0 | 6.89 | 42.8 | 6.0 | 4.1 | 2.286 | 9.54", "24.5 | 7.11 | 54.5 | 8.0 | 5.4 | 2.346 | 9.36", "28.0 | 7.17 | 66.3 | 10.1 | 6.8 | 2.407 | 9.16", "31.5 | 6.91 | 77.9 | 12.4 | 8.4 | 2.47 | 8.93"]}, "tests_of_stability_r2SCAN": {"columns": ["strain_percent", "lowest_phonon", "stiffness_of_the_softest_long_wave_GPa"], "rows": ["7.0 | 5.97 THz at q = (0.5, 0, -0.5) | 37.9", "10.5 | 2.35 THz at Γ | 29.5", "14.0 | 3.20i THz at Γ | –", "21.0 | 5.58i THz at Γ | –"]}, "path_PBEsol_strain_percent_and_stress_GPa": "0.0 0.0; 1.4 0.58; 3.5 1.43; 7.0 2.75; 10.5 3.88; 14.0 4.77; 17.5 5.41; 21.0 5.79; 24.5 5.97; 28.0 5.95; 31.5 5.75", "path_RPBE_strain_percent_and_stress_GPa": "0.0 0.0; 1.4 0.33; 3.5 0.8; 7.0 1.54; 10.5 2.15; 14.0 2.61; 17.5 2.9; 19.2 2.98; 20.1 3.0; 21.0 3.02; 24.5 3.0; 28.0 2.89", "at_the_highest_stress_r2SCAN": {"space_group": "C2/m (12)", "stresses_xx_yy_zz_yz_xz_xy_GPa_tension_positive": [-0.01, -0.02, -0.01, 0.0, 7.17, 0.0], "bonds_in_the_cell_with_their_lengths_unstrained_and_here_ang": ["2 Li–F: 1.99 to 2.41", "2 Li–F: 1.99 to 1.96", "2 Li–F: 1.99 to 1.86"], "structure": {"cell_ang": [[-1.087, -1.957, 1.507], [1.877, -1.957, 1.507], [0.79, 0.0, 3.013]], "atoms_ang": ["Li 0.000 0.000 0.000", "F 0.790 -1.957 3.013"]}}, "gaps_there_on_HSE06's_mesh_eV": {"HSE06": 10.51, "r2SCAN": 9.16}, "run_times": ["r²SCAN relaxation of the crystal, in VASP (2 atoms): 60 s on 16 vCPUs (AMD EPYC).", "r²SCAN relaxations along the path, in VASP (2 atoms): 470 s on 16 vCPUs (AMD EPYC).", "HSE06 single point at the peak, in VASP (2 atoms): 211 s on 32 vCPUs (AMD EPYC).", "r²SCAN single point at the peak, in VASP (2 atoms): 21 s on 16 vCPUs (Intel Xeon).", "r²SCAN phonons and stiffness of the unstrained crystal, in VASP (32 atoms): 266 s on 32 vCPUs (Intel Xeon).", "r²SCAN phonons and stiffness of the strained crystal, in VASP, 4 runs (32 atoms): 382 to 851 s each on 32 vCPUs (AMD EPYC, Intel Xeon).", "PBEsol relaxation of the crystal, in VASP (2 atoms): 10 s on 16 vCPUs (AMD EPYC).", "PBEsol relaxations along the path, in VASP (2 atoms): 91 s on 16 vCPUs (Intel Xeon).", "RPBE relaxation of the crystal, in VASP (2 atoms): 12 s on 16 vCPUs (AMD EPYC).", "RPBE relaxations along the path, in VASP (2 atoms): 116 s on 16 vCPUs (Intel Xeon)."]}